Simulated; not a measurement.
{"material": "Cmc2₁ SrBi₂Ta₂O₉(100) on Pa-3 FeS₂(100)", "family": "junctions of semiconductors and insulators", "design": {"substrate": "FeS2", "film": "SrBi2Ta2O9", "fit": 1}, "method": "One abrupt interface between two stoichiometric slabs in vacuum, at 0 K, with the film strained to the substrate. Indices are on the axes of each space group's standard setting. Each crystal was relaxed beforehand in r²SCAN+rVV10 in VASP. The learned potential PET-MAD ranked its faces and endings, and with D3 chose the arrangement, and but for magnetic metals and some other magnets set the film's thinning and inner displacements and each slab's far face, which DFT holds as they are. r²SCAN+rVV10 in our DFT code (PAW, 480 eV, dipole correction) relaxed up to 6 Å on each side of the interface, and the same atoms of each slab alone, for up to three pairs of endings. The values are those of the pair with the highest work of separation less the cost of its two cuts, which is the potential's less what the bare slabs gain in DFT. Band edges are those of the unstrained bulk crystals in HSE06, plus any spin–orbit shift from r²SCAN in VASP, lined up by the atoms' potentials in each slab's middle, and followed to the interface along any field there.", "check_against_measurements": {"summary": "The valence offsets were compared with published measurements on 103 pairs, whatever face was measured, and the conduction offsets on 40, many of them derived from measured gaps. They were 0.91 and 0.93 eV off (root mean square). Half of the valence offsets were within 0.38 eV, but 19 missed by over 1 eV, and the worst by 3.9 eV. Sorted afterwards, those with a face that is said to be made neutral by a partly filled plane, or with a warning of a field, did no better than predicting no change, and those with a gap of over 6 eV were about 1.2 eV off. The work and the dipole are unchecked. About a fifth of the library was added after this comparison: most of its magnets, ordered alloys and semimetals, every crystal of over 24 atoms, and those with Pr, Nd or a noble gas.", "properties": {"valence offset": {"bar": "missed, with a mean error in a change of 0.92 eV, against a bar of 0.35 and 1.76 for predicting no change", "least_change_taken_as_resolved": "0.95 eV"}, "conduction offset": {"bar": "missed, with a mean error in a change of 0.70 eV, against a bar of 0.35 and 1.42 for predicting no change", "least_change_taken_as_resolved": "0.95 eV"}}}, "known_limit": "Our DFT code often warns that a k-mesh, which is shifted off Γ, lacks the crystal's symmetry. For 107 bulk crystals with that warning, the HSE06 gaps were within 0.1 eV of VASP's. Its effect on the slabs is untested.", "warnings": ["Only those faces of SrBi₂Ta₂O₉ that have small cells were tried, so it may have one of lower energy.", "Nothing tests how far the two crystals would react in time, or whether this interface could be grown. Other faces, endings or oxygen contents can give very different values."], "caution": "Some of these results are doubtful; see the notes after them.", "substrate": {"formula": "FeS2", "space_group": "Pa-3", "lattice_lengths_A": [5.389, 5.389, 5.389], "face": "(100)", "cells_in_the_ending": 1, "outer_planes_before_relaxing": "S₂, Fe₂ at 0.6 Å, S₂ at 1.2 Å, S₂ at 2.7 Å", "on_the_relaxed_bare_face": "each element's outermost atom lies at a depth of 0.0 Å for S and 0.7 Å for Fe", "hse06_gap_eV": 2.24, "r2scan_rvv10_gap_without_spin_orbit_coupling_eV": 0.92, "spin_orbit_coupling_included": false, "bare_ionisation_energy_eV": 6.45, "bare_electron_affinity_eV": 4.21}, "film": {"formula": "SrBi2Ta2O9", "space_group": "Cmc2_1", "lattice_lengths_A": [24.755, 5.533, 5.518], "face": "(100)", "cells_in_the_ending": 1, "outer_planes_before_relaxing": "O₂, Bi₂ at 1.3 Å, O₂ at 2.3 Å (the cut goes through a plane of O₄, and leaves it partly filled, with O₂)", "on_the_relaxed_bare_face": "each element's outermost atom lies at a depth of 0.0 Å for O, 1.1 Å for Bi, 4.2 Å for Ta and 6.3 Å for Sr", "note": "The lattice lengths are the unstrained crystal's, and the bare levels the strained film's.", "hse06_gap_eV": 3.74, "r2scan_rvv10_gap_without_spin_orbit_coupling_eV": 2.9, "spin_orbit_coupling_included": true, "bare_ionisation_energy_eV": 8.49, "bare_electron_affinity_eV": 4.76}, "fit": "1 cell of SrBi₂Ta₂O₉(100) on 1 of FeS₂(100), with [010] along [010], in 29.0 Å² and 110 atoms; the film is strained by −2.3% and −2.6% in the plane and +2.2% along its normal", "values": {"valence_offset_eV": -1.26, "conduction_offset_eV": 0.24, "work_of_separation_J_per_m2": 1.72, "shortest_distance_across_A": 2.05, "interface_dipole_eV": 0.78, "alignment": "straddling (type I), with the lower conduction edge in FeS₂ and the higher valence edge in FeS₂"}, "standard_errors": {}, "definitions": {"valence_offset_eV": "The film's valence edge less the substrate's.", "conduction_offset_eV": "The film's conduction edge less the substrate's.", "work_of_separation_J_per_m2": "The energy to part the interface into two relaxed slabs, with the film still strained.", "shortest_distance_across_A": "The shortest distance between an atom of the substrate and one of the film.", "interface_dipole_eV": "How far joining raises the film's levels against the substrate's, from where a common vacuum level puts them."}, "search": ["the learned potential PET-MAD, with D3's dispersion, relaxed 32 placings, and has a work of separation of 1.51 J/m² for this one", "FeS₂ ends, before relaxing and in one cell of its face, in S₂, Fe₂ at 0.6 Å, S₂ at 1.2 Å, S₂ at 2.7 Å", "SrBi₂Ta₂O₉ ends, before relaxing and in one cell of its face, in O₂, Bi₂ at 1.3 Å, O₂ at 2.3 Å (the cut goes through a plane of O₄, and leaves it partly filled, with O₂)"], "other_endings": [], "bonding": "shortest distance across 2.05 Å (O–Fe, the film's atom first); contacts within 1.17 times their covalent radii and 0.7 Å of both atoms' shortest: O–Fe 6.9 per nm² at 2.05 Å, Bi–S 6.9 per nm² at 2.80 Å", "structure": {"cell_A": [[5.389, 0.0, 0.0], [0.0, 5.389, 0.0], [0.0, 0.0, 64.0]], "symbols": "S S Fe Fe S S S S Fe Fe S S S S Fe Fe S S S S Fe Fe S S S S Fe Fe S S S S Fe Fe S S S S Fe Fe S S S S Fe Fe S S S S Fe Fe S S O O Bi Bi O O Ta Ta O O O O Sr Sr O O O O O O Ta Ta O O Bi Bi O O O O Bi Bi O O Ta Ta O O O O Sr Sr O O O O Ta Ta O O O O Bi Bi O O", "substrate_atoms": 54, "positions_from_the_learned_potential_A": [[3.34, 4.75, 7.39], [4.74, 2.06, 7.39], [5.34, 0.07, 8.11], [2.74, 2.76, 8.11], [2.06, 0.66, 8.53], [0.63, 3.36, 8.52], [3.32, 3.32, 10.06], [4.77, 0.63, 10.06], [5.38, 2.69, 10.67], [2.7, 5.38, 10.67], [2.07, 2.06, 11.29], [0.63, 4.76, 11.29], [3.31, 4.77, 12.73], [4.77, 2.08, 12.73], [0.0, 0.0, 13.35], [2.69, 2.69, 13.35], [2.08, 0.62, 13.97], [0.62, 3.31, 13.97], [3.31, 3.31, 15.43], [4.77, 0.62, 15.43], [0.0, 2.69, 16.04], [2.69, 0.0, 16.04], [2.08, 2.08, 16.66], [0.62, 4.77, 16.66], [3.31, 4.77, 18.12], [4.77, 2.08, 18.12], [0.0, 0.0, 18.74], [2.69, 2.69, 18.74], [2.08, 0.62, 19.36], [0.62, 3.31, 19.36], [3.31, 3.31, 20.81], [4.77, 0.62, 20.81], [0.0, 2.69, 21.43], [2.69, 0.0, 21.43], [2.08, 2.08, 22.05], [0.62, 4.77, 22.05], [3.31, 4.77, 23.51], [4.77, 2.08, 23.51], [0.0, 0.0, 24.13], [2.69, 2.69, 24.13], [2.08, 0.62, 24.75], [0.62, 3.31, 24.75], [3.31, 3.31, 26.19], [4.77, 0.62, 26.19], [5.39, 2.69, 26.81], [2.69, 5.39, 26.81], [2.08, 2.08, 27.43], [0.61, 4.78, 27.43], [3.31, 4.75, 28.88], [4.77, 2.05, 28.88], [5.36, 5.36, 29.47], [2.72, 2.67, 29.47], [2.02, 0.63, 30.05], [0.67, 3.33, 30.05], [1.73, 0.32, 56.61], [0.94, 3.01, 56.6], [2.32, 1.96, 55.53], [0.36, 4.66, 55.53], [2.07, 4.29, 54.19], [0.62, 1.59, 54.19], [2.66, 4.29, 52.4], [0.03, 1.59, 52.4], [3.83, 2.7, 52.48], [4.24, 0.0, 52.47], [1.47, 0.33, 51.9], [1.21, 3.03, 51.91], [0.01, 4.37, 50.25], [2.68, 1.67, 50.25], [5.17, 1.57, 50.26], [2.9, 4.24, 50.26], [1.17, 3.08, 48.48], [1.5, 0.37, 48.49], [4.27, 5.38, 48.12], [3.79, 2.67, 48.09], [0.01, 1.6, 48.08], [2.69, 4.29, 48.09], [0.31, 1.55, 46.23], [2.39, 4.28, 46.23], [0.17, 4.56, 45.22], [2.62, 1.87, 45.2], [4.1, 0.42, 43.94], [4.03, 3.11, 43.94], [1.33, 3.11, 43.91], [1.41, 0.43, 43.91], [5.31, 1.87, 42.66], [2.86, 4.56, 42.64], [5.09, 4.27, 41.63], [3.0, 1.55, 41.63], [5.38, 4.29, 39.77], [2.7, 1.6, 39.78], [1.09, 2.66, 39.77], [1.58, 5.37, 39.75], [4.2, 0.37, 39.37], [3.86, 3.08, 39.39], [2.71, 4.37, 37.61], [5.38, 1.67, 37.6], [2.48, 1.57, 37.61], [0.21, 4.24, 37.61], [3.89, 3.04, 35.93], [4.18, 0.34, 35.93], [2.71, 1.6, 35.48], [5.36, 4.29, 35.47], [1.56, 5.38, 35.41], [1.12, 2.69, 35.4], [3.25, 1.56, 33.66], [4.83, 4.26, 33.65], [2.99, 4.84, 32.4], [5.08, 2.15, 32.4], [3.42, 3.02, 31.35], [4.65, 0.32, 31.35]], "relaxed_positions_A": [[3.34, 4.75, 7.39], [4.74, 2.06, 7.39], [5.34, 0.07, 8.11], [2.74, 2.76, 8.11], [2.06, 0.66, 8.53], [0.63, 3.36, 8.52], [3.32, 3.32, 10.06], [4.77, 0.63, 10.06], [5.38, 2.69, 10.67], [2.7, 5.38, 10.67], [2.07, 2.06, 11.29], [0.63, 4.76, 11.29], [3.31, 4.77, 12.73], [4.77, 2.08, 12.73], [0.0, 0.0, 13.35], [2.69, 2.69, 13.35], [2.08, 0.62, 13.97], [0.62, 3.31, 13.97], [3.31, 3.31, 15.43], [4.77, 0.62, 15.43], [0.0, 2.69, 16.04], [2.69, 0.0, 16.04], [2.08, 2.08, 16.66], [0.62, 4.77, 16.66], [3.31, 4.77, 18.12], [4.77, 2.08, 18.12], [0.0, 0.0, 18.74], [2.69, 2.69, 18.74], [2.08, 0.62, 19.36], [0.62, 3.31, 19.36], [3.31, 3.31, 20.81], [4.77, 0.62, 20.81], [0.0, 2.69, 21.43], [2.69, 0.0, 21.43], [2.08, 2.08, 22.05], [0.62, 4.77, 22.05], [3.31, 4.77, 23.51], [4.77, 2.08, 23.51], [0.0, 0.0, 24.13], [2.69, 2.69, 24.13], [2.08, 0.62, 24.75], [0.62, 3.31, 24.75], [3.32, 3.31, 26.2], [4.77, 0.62, 26.2], [5.39, 2.69, 26.82], [2.69, 5.38, 26.82], [2.08, 2.08, 27.45], [0.61, 4.77, 27.45], [3.31, 4.74, 28.89], [4.77, 2.05, 28.89], [5.36, 5.36, 29.49], [2.73, 2.67, 29.49], [2.02, 0.64, 30.08], [0.67, 3.33, 30.08], [1.73, 0.34, 56.67], [0.94, 3.03, 56.66], [2.32, 1.99, 55.59], [0.36, 4.68, 55.58], [2.07, 4.31, 54.24], [0.62, 1.61, 54.24], [2.66, 4.31, 52.45], [0.03, 1.62, 52.45], [3.83, 2.72, 52.53], [4.24, 0.03, 52.52], [1.48, 0.36, 51.96], [1.21, 3.05, 51.97], [0.02, 4.4, 50.31], [2.68, 1.7, 50.31], [5.17, 1.59, 50.31], [2.9, 4.26, 50.31], [1.17, 3.1, 48.53], [1.5, 0.4, 48.54], [4.27, 5.4, 48.17], [3.79, 2.69, 48.14], [0.01, 1.62, 48.14], [2.69, 4.32, 48.14], [0.31, 1.57, 46.28], [2.39, 4.3, 46.28], [0.17, 4.59, 45.27], [2.62, 1.89, 45.25], [4.1, 0.45, 44.0], [4.03, 3.14, 44.0], [1.34, 3.14, 43.97], [1.41, 0.45, 43.97], [5.31, 1.9, 42.71], [2.86, 4.59, 42.69], [5.09, 4.3, 41.69], [3.0, 1.58, 41.69], [5.39, 4.32, 39.82], [2.7, 1.62, 39.83], [1.1, 2.69, 39.82], [1.58, 5.39, 39.8], [4.2, 0.4, 39.42], [3.87, 3.1, 39.44], [2.71, 4.4, 37.66], [5.38, 1.7, 37.66], [2.48, 1.59, 37.66], [0.21, 4.26, 37.66], [3.89, 3.07, 35.97], [4.19, 0.38, 35.98], [2.72, 1.62, 35.51], [5.37, 4.32, 35.51], [1.58, 5.4, 35.46], [1.11, 2.7, 35.44], [3.25, 1.58, 33.7], [4.83, 4.28, 33.7], [2.99, 4.85, 32.43], [5.09, 2.16, 32.43], [3.42, 3.03, 31.38], [4.66, 0.34, 31.38]], "largest_force_eV_per_A": 0.024}, "notes_on_the_results": {"warnings": ["The slab of SrBi₂Ta₂O₉ carries a field, by which its levels are put 0.13 eV lower at the interface than in its middle. The values are less sure for that.", "In the slab of SrBi₂Ta₂O₉, the elements' potentials have shifted from the bulk's by amounts that differ by 0.49 eV, and their mean places its edges.", "SrBi₂Ta₂O₉'s bare levels, and so the dipole, are those of its partly filled plane, and may be far from a real surface's. So may the line-up, where the crystals hardly bond.", "In the joined cell, through much of the slab of SrBi₂Ta₂O₉, some distances between neighbours have changed by about 0.3 Å beyond any strain, so it may no longer have the structure that is named."]}, "run_times": ["structure search with the learned potential PET-MAD and D3 (110 atoms): 258 s on 16 vCPUs (AMD EPYC).", "r²SCAN+rVV10 potentials and edges of a bulk crystal in our DFT code, 2 runs (12 to 28 atoms): 13 to 16 s each on 16 vCPUs (AMD EPYC).", "HSE06 band edges of a bulk crystal in our DFT code (12 atoms): 9 s on 16 vCPUs (AMD EPYC).", "HSE06 band edges of a bulk crystal in our DFT code (28 atoms): 33 s on 60 vCPUs (AMD EPYC).", "r²SCAN+rVV10 relaxation of a slab in our DFT code, 3 runs (54 to 110 atoms): 98 to 556 s each on 16 vCPUs (Intel Xeon).", "r²SCAN+rVV10 single point of a slab in our DFT code, 3 runs (54 to 110 atoms): 28 to 280 s each on 16 vCPUs (Intel Xeon)."]}